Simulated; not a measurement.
{"property": "segregation of a dopant, solute or vacancy to a planar fault", "host": "Nb", "host_structure": "bcc", "fault": "coherent twin boundary on (1 1 2)", "guest": "V on a site of Nb", "series": ["Guests on sites of Nb at the coherent twin boundary on (1 1 2) in bcc Nb"], "definition": "A segregation energy is that of the cell with the guest at a site, less that with it at the reference, 8.8 Å from the fault's middle. A negative one means that the fault binds the guest. The crystal is mirrored across the boundary. As the clean fault relaxed, its two sides moved 0.5 Å sideways from the ideal structure's.", "method": "r²SCAN, with plane waves and PAW, in a fixed periodic cell of 156 sites, in which the faults lie 18 Å apart and the guest 9.3 Å from its images. The learned potential PET-MAD, which knows no charge, relaxed 15 starts, with the guest or its neighbours pushed off each site. r²SCAN relaxed every atom, from each ideal site, keeping each start's symmetry, with each grain's centre held sideways. The plane waves faded out smoothly about a cutoff of 390 eV, with Gaussian smearing of 0.2 eV, and energies are taken to zero width. It was relaxed on 4×4×1 k-points, and its energy is on 7×6×2 (generalised). The DFT code's search for lower electronic states ran on each final structure, on the coarser mesh, and included magnetic ones. PBEsol and RPBE repeated the main sites as single points on r²SCAN's structures, at 360 and 360 eV. The structures were scaled by 0.991 for PBEsol and 1.008 for RPBE, which brings the pure host to that functional's own volume. There is no spin–orbit coupling, and no vibration or temperature. Neighbours are listed out to 3.49 Å, or to 1.22 times the nearest one's distance if that is more.", "known_errors": "These segregation energies haven't been checked against measurements. Wider or longer cells, or denser k-meshes, moved the energies of ten substitutional solutes in nonmagnetic elemental metals by 0.005 eV (5%) on average, and at most by 0.02. Larger cells weren't tried in compounds. A search with three times the starts and no symmetry changed one of 13 cases drawn at random, none of them an interstitial, by over 0.01 eV. That was Ni in TiN, by 0.06, which can leave its site in several directions. A metal's expansion is an estimate, corrected by the finer mesh's stress and a guessed stiffness, and can differ by 0.05 Å from its relaxed structure's.", "doubts": ["Some of these results are doubtful; see the notes after them."], "segregation_energy_on_the_site_nearest_the_fault's_middle_eV": {"r2SCAN": -0.011, "PBEsol": -0.04, "RPBE": -0.036}, "agreement": "The methods agree on the sign. They span 0.029, or 100% of their mean size.", "sites": [{"height_ang": -0.68, "segregation_energy_eV": {"r2SCAN": -0.011, "PBEsol": -0.04, "RPBE": -0.036}, "r2SCAN": {"without_the_guest": {"neighbours_ang": "1 Nb at 2.805, 2 Nb at 2.842, 2 Nb at 2.861, 1 Nb at 2.908, 4 Nb at 3.060, 1 Nb at 3.242, 2 Nb at 3.380", "bader_charge_e": 0.01}, "neighbours_ang": "1 Nb at 2.770, 2 Nb at 2.796, 2 Nb at 2.806, 1 Nb at 2.852, 2 Nb at 3.033, 2 Nb at 3.043, 1 Nb at 3.199, 2 Nb at 3.365", "move_off_the_site_ang": 0.03, "bader_charge_e": 0.24, "moment_muB": 1.39, "segregation_on_the_coarser_mesh_eV": -0.003}}, {"height_ang": -2.06, "segregation_energy_eV": {"r2SCAN": 0.018, "PBEsol": -0.007, "RPBE": -0.015}, "r2SCAN": {"without_the_guest": {"neighbours_ang": "1 Nb at 2.805, 1 Nb at 2.829, 4 Nb at 2.844, 2 Nb at 2.861, 1 Nb at 3.287, 2 Nb at 3.299, 2 Nb at 3.380", "bader_charge_e": -0.03}, "neighbours_ang": "1 Nb at 2.779, 1 Nb at 2.786, 2 Nb at 2.815, 2 Nb at 2.822, 1 Nb at 2.832, 1 Nb at 2.837, 1 Nb at 3.241, 2 Nb at 3.267, 2 Nb at 3.367", "move_off_the_site_ang": 0.02, "bader_charge_e": 0.21, "moment_muB": 1.42, "segregation_on_the_coarser_mesh_eV": 0.018}}, {"height_ang": -3.38, "segregation_energy_eV": {"r2SCAN": 0.019}, "r2SCAN": {"without_the_guest": {"neighbours_ang": "2 Nb at 2.846, 1 Nb at 2.851, 2 Nb at 2.861, 2 Nb at 2.866, 1 Nb at 2.908, 1 Nb at 3.242, 2 Nb at 3.289, 2 Nb at 3.299, 1 Nb at 3.320", "bader_charge_e": 0.02}, "neighbours_ang": "3 Nb at 2.818, 1 Nb at 2.828, 1 Nb at 2.834, 2 Nb at 2.840, 1 Nb at 2.873, 1 Nb at 3.213, 4 Nb at 3.266, 1 Nb at 3.296", "move_off_the_site_ang": 0.01, "bader_charge_e": 0.26, "moment_muB": 1.46, "segregation_on_the_coarser_mesh_eV": 0.023}}, {"height_ang": -7.44, "segregation_energy_eV": {"r2SCAN": -0.019}, "r2SCAN": {"without_the_guest": {"neighbours_ang": "5 Nb at 2.859, 3 Nb at 2.866, 1 Nb at 3.295, 4 Nb at 3.304, 1 Nb at 3.319", "bader_charge_e": 0.0}, "neighbours_ang": "1 Nb at 2.820, 3 Nb at 2.830, 4 Nb at 2.836, 1 Nb at 3.268, 2 Nb at 3.278, 2 Nb at 3.283, 1 Nb at 3.291", "move_off_the_site_ang": 0.0, "bader_charge_e": 0.24, "moment_muB": 1.57, "segregation_on_the_coarser_mesh_eV": -0.019}}, {"height_ang": -8.78, "role": "the reference", "stands_at_eV": 0.0, "r2SCAN": {"without_the_guest": {"neighbours_ang": "8 Nb at 2.861, 6 Nb at 3.305", "bader_charge_e": 0.0}, "neighbours_ang": "6 Nb at 2.827, 2 Nb at 2.835, 6 Nb at 3.280", "move_off_the_site_ang": 0.0, "bader_charge_e": 0.24, "moment_muB": 1.53}}], "relaxation_volume_at_the_reference_from_the_cell's_pressure_r2SCAN_ang3": -3.4, "clean_fault_r2SCAN": {"energy_mJ_per_m2": 239, "expansion_along_the_normal_ang": 0.03, "volume_for_each_site_ang3": 18.06}, "perfect_crystal_r2SCAN": {"space_group": "Im-3m (229)", "unstrained_cell_to_which_the_indices_refer": {"a_ang": 3.304, "b_ang": 3.304, "c_ang": 3.304, "alpha": 90.0, "beta": 90.0, "gamma": 90.0}, "bulk_modulus_at_fixed_shape_and_sites_GPa": 174}, "structures_r2SCAN": {"about": "The atoms are those nearest the guest, in Å from it, with z along the fault's normal.", "cell_ang": [[0.0, -9.344, 0.0], [8.583, 4.672, 0.0], [0.0, 0.0, 35.13]], "at_a_height_of_-0.68_ang": ["V 0.000 0.000 0.000", "Nb -0.572 0.000 2.711", "Nb 0.841 -2.309 -1.335", "Nb 0.841 2.309 -1.335", "Nb -2.805 0.000 0.032", "Nb 2.806 0.000 0.021", "Nb -1.066 0.000 -2.645", "Nb -1.410 2.310 1.369", "Nb -1.410 -2.310 1.369", "Nb 1.433 -2.309 1.368", "Nb 1.433 2.309 1.368", "Nb 1.787 0.000 -2.653", "Nb -2.006 2.341 -1.348", "Nb -2.006 -2.341 -1.348", "Nb 2.294 0.000 2.774", "Nb -3.442 0.000 2.754", "Nb 3.711 -2.334 -1.341", "Nb 3.711 2.334 -1.341", "Nb -0.091 -2.336 -4.009", "Nb -0.091 2.336 -4.009", "Nb 0.008 4.672 0.027", "Nb 0.364 -2.326 4.074", "Nb 0.364 2.326 4.074", "Nb -3.926 0.000 -2.671", "Nb -4.280 2.336 1.381", "Nb -4.280 -2.336 1.381"], "at_the_reference": ["V 0.000 0.000 0.000", "Nb 0.941 0.000 2.665", "Nb -0.941 0.000 -2.665", "Nb 0.941 -2.311 -1.329", "Nb -0.941 2.311 1.329", "Nb 0.941 2.311 -1.329", "Nb -0.941 -2.311 1.329", "Nb 2.835 0.000 0.001", "Nb -2.835 0.000 -0.001", "Nb 1.895 0.000 -2.674", "Nb -1.895 0.000 2.674", "Nb 1.898 -2.322 1.331", "Nb -1.898 2.322 -1.331", "Nb 1.898 2.322 1.331", "Nb -1.898 -2.322 -1.331", "Nb -0.003 -2.335 4.041", "Nb 0.003 -2.335 -4.041", "Nb -0.003 2.335 4.041", "Nb 0.003 2.335 -4.041", "Nb 3.814 0.000 2.691", "Nb -3.814 0.000 -2.691", "Nb -3.815 2.341 1.337", "Nb 3.815 -2.341 -1.337", "Nb 0.000 4.672 0.000", "Nb -3.815 -2.341 1.337", "Nb 3.815 2.341 -1.337"]}, "notes_on_the_results": {"doubts": ["The two farthest sites differ by 0.019 eV, or 100% of the largest energy near the fault, so the reference is that uncertain.", "In PBEsol the largest moments at the main sites are 0, 0 and 0 μB, unlike r²SCAN's, so its energies are of another magnetic state.", "In RPBE the largest moments at the main sites are 0, 0 and 0 μB, unlike r²SCAN's, so its energies are of another magnetic state."]}, "run_times": ["r²SCAN relaxation of the perfect crystal, in the DFT code (1 atoms): 10 s on 8 vCPUs (AMD EPYC).", "a search of a boundary's structures on the learned potential PET-MAD (26 atoms): 52 s on 16 vCPUs (AMD EPYC).", "r²SCAN relaxation of a fault, with single points of it and of the perfect crystal, in the DFT code (26 atoms): 2,596 s on 16 vCPUs (Intel Xeon).", "a search of a guest's sites and forms on the learned potential PET-MAD (156 atoms): 47 s on 16 vCPUs (AMD EPYC).", "r²SCAN runs of the wide cell without a guest, in the DFT code, 2 runs (156 atoms): 203 to 1,792 s each on 16 vCPUs (AMD EPYC, AMD EPYC 9755).", "r²SCAN relaxation and single point of a guest at one site, in the DFT code, 5 runs (156 atoms): 90 to 105 s each on one H100.", "PBEsol search for the perfect crystal's volume, in the DFT code (1 atoms): 4 s on 8 vCPUs (AMD EPYC).", "PBEsol single points on r²SCAN's structures, in the DFT code (156 atoms): 5,543 s on 16 vCPUs (Intel Xeon).", "PBEsol single points on r²SCAN's structures, in the DFT code, 2 runs (156 atoms): 38 to 42 s each on one H100.", "RPBE search for the perfect crystal's volume, in the DFT code (1 atoms): 4 s on 8 vCPUs (AMD EPYC).", "RPBE single points on r²SCAN's structures, in the DFT code (156 atoms): 2,448 s on 16 vCPUs (AMD EPYC 9755).", "RPBE single points on r²SCAN's structures, in the DFT code, 2 runs (156 atoms): 51 to 52 s each on one H100."]}